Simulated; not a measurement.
{"formula": "Hg2SiF6", "space_group": "P-1", "property": "Bader charges", "method": {"name": "r²SCAN+rVV10, with Bader's analysis of the density", "program": "our DFT code", "known_error": "In our tests on over 100 crystals, our DFT code's and VASP's mean charges of an element differed by 0.01 e in the median, and by about 0.3 e at most, in perchlorates, where our DFT code's match a calculation with all the electrons."}, "notes": ["Sites are numbered by element in the order of the structure's list, and are given only where an element's atoms differ by 0.05 e or more.", "A Bader charge is not an oxidation state: in a salt it's usually smaller, and in an alloy it also counts how the atoms share the space.", "Our own script averages the atoms' charges, and gives any maximum of the density on a bond between two like atoms of a non-metal or metalloid to those atoms.", "The values leave out spin–orbit coupling.", "The remaining notes are on the crystal's structure and ground state.", "The gap of a halide in r²SCAN+rVV10 is typically 25 to 35% too narrow, by our tests."], "structure": {"cell": {"a": 4.958, "b": 4.918, "c": 5.527, "alpha": 95.76, "beta": 89.12, "gamma": 106.65}, "sites": [["Hg", "2i", 0.4088, 0.6398, 0.3582], ["Si", "1a", 0, 0, 0], ["F", "2i", 0.1295, 0.8891, 0.7385], ["F", "2i", 0.1979, 0.3371, 0.9713], ["F", "2i", 0.2718, 0.9462, 0.1611]], "relaxed_in": "r²SCAN+rVV10", "starting_structure": "a guess, made by putting other elements into another crystal's structure, and relaxing or resizing it with learned potentials"}, "values": {"mean_charges_e": {"Hg": 0.81, "Si": 3.41, "F": -0.84}, "charges_of_unlike_sites_e": {"F1": -0.86, "F2": -0.84, "F3": -0.81}, "mean_basin_volumes_Å3": {"Hg": 23.7, "Si": 2.3, "F": 13.1}}, "ground_state": {"method": "r²SCAN+rVV10", "program": "our DFT code", "energy_above_hull_meV_per_atom": 0, "magnetic_order": "none"}, "run_times": {"this_property": ["Our DFT code, r²SCAN+rVV10 single point with Bader charges (9 atoms, 320 k-points): 13 s on 16 vCPUs (Intel Xeon)."]}}